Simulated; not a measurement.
{"property": "migration barrier, by several methods", "host": "HfO2", "host_structure": "polar orthorhombic", "defect": "vacancy of O", "charge": 2, "unpaired_electrons": 0, "definition": "One hop of an atom of O into the fully charged vacancy, over the third shortest distance between two sites of that element (in r²SCAN's perfect crystal, 2.65 Å), counted from the lower of its two ends. It had one elastic band, and no other path or form was sought, so it needn't be the barrier to long-range diffusion. That charge needn't be the stable one. This hop joins two 4-fold coordinated sites. That element also has another sort of site, where the vacancy's energy isn't compared here.", "in_every_method": "The structures are r²SCAN's, in fixed supercells on the host's r²SCAN lattice, and the other methods' values are at those. A method shares the doubts of those that it builds on. There is no zero-point, thermal or spin–orbit term, and the two functionals have no added dispersion term. The supercells have no spin polarisation. A charged cell has a uniform background, and no correction, which would nearly cancel in a barrier.", "check_against_measurements": "The measured barriers were in cubic halides, LiH, MgO and SrTiO₃, and all but one were under 1 eV, so they say little of other oxides, nitrides or higher charges, whose errors may be several times as large.", "methods": [{"method": "r²SCAN", "program": "dft", "how": "Plane-wave PAW DFT at 520 eV, in 288 sites. The structures were relaxed with Γ alone, and the value is from single points with one mean-value k-point.", "known_error": "It missed 18 measured barriers of vacancies in simple salts and oxides by 0.10 eV on average (at worst 0.34 too low).", "barrier_eV": 0.72, "energies_of_the_band's_images_as_relaxed_eV": [0.0, 0.39, 0.72, 0.6, 0.28, 0.09, 0.0]}, {"method": "HSE06", "program": "dft", "how": "r²SCAN's value, plus the change from r²SCAN to HSE06 in self-consistent single points, in 96 sites at 520 eV with 2×2×2 k-points.", "known_error": "It missed 18 measured barriers of vacancies in simple salts and oxides by 0.12 eV on average (at worst 0.38 too low).", "barrier_eV": 0.72}, {"method": "RPA+ on r²SCAN's orbitals", "program": "dft", "how": "r²SCAN's value, plus the change from r²SCAN to exact exchange with random-phase correlation and a local short-range correction, evaluated once on r²SCAN's orbitals. That is for the whole cell of 96 sites at 500 eV, without the cores' correlation, at the one k-point (½, ½, 0).", "known_error": "It missed 18 measured barriers of vacancies in simple salts and oxides by 0.09 eV on average (at worst 0.33 too low). Another k-point moved its change by up to 0.24 eV in a test with a small gap, and by 0.03 or less in four others.", "barrier_eV": 0.77, "each_run_with_its_scf": ["58.9 minutes on 60 vCPUs, with 38 GiB", "55.3 minutes on 60 vCPUs, with 38 GiB"]}, {"method": "RPA+ on HSE06's orbitals", "program": "dft", "how": "HSE06's value, plus the change from HSE06 to exact exchange with random-phase correlation and a local short-range correction, evaluated once on HSE06's orbitals. That is for the whole cell of 96 sites at 500 eV, without the cores' correlation, at the one k-point (½, ½, 0).", "known_error": "It missed 18 measured barriers of vacancies in simple salts and oxides by 0.09 eV on average (at worst 0.34 too low). Other k-points moved its change by up to 0.05 eV in five hops in Si and Ge.", "barrier_eV": 0.77, "each_run_with_its_scf": ["39.6 minutes on 60 vCPUs, with 60 GiB", "35.9 minutes on 60 vCPUs, with 60 GiB"]}, {"method": "CCSD(T) embedded in RPA+", "program": "dft", "how": "The value in RPA+ on HSE06's orbitals, plus the change when coupled cluster with singles, doubles and perturbative triples replaces it for 96 electrons on and around 1 O and 4 Hf, in the same cell and at the same k-point. It keeps about 8 to 11 virtual natural orbitals for each occupied one, with an MP2 correction for more. The rest of the crystal stays in RPA+.", "known_error": "It missed 18 measured barriers of vacancies in simple salts and oxides by 0.09 eV on average (at worst 0.34 too low). A larger region or more virtual orbitals moved it by up to 0.03 eV in five simple closed-shell hops.", "barrier_eV": 0.78, "each_run_with_its_scf_and_rpa": ["239.7 minutes on 60 vCPUs, with 77 GiB", "290.3 minutes on 60 vCPUs, with 78 GiB"]}], "warnings_in_those_runs": {"correlation_precision": "With these settings, the correlated method runs partly below double precision."}, "structures": {"about": "r²SCAN's places in the smaller cell, in Å, of the atoms near the change, at the minimum and then at the saddle, where like atoms are paired by nearness. A star marks CCSD(T)'s region.", "unit_cell_ang": [[0.0, 5.03, 0.0], [0.0, 0.0, 5.059], [5.246, 0.0, 0.0]], "supercell_ang": [[10.493, 0.0, 0.0], [5.246, 10.061, 0.0], [5.246, 0.0, 10.118]], "atoms": ["O* 0.00 0.00 0.00 → 1.03 -0.05 -0.12", "Hf* 1.28 -1.13 1.45 → 1.37 -1.17 1.45", "Hf* 0.97 1.49 -1.34 → 1.02 1.49 -1.36", "Hf* -1.53 -0.95 -1.29 → -1.62 -1.01 -1.36", "Hf* -1.18 1.40 1.27 → -1.27 1.56 1.38", "O 0.58 2.37 0.50 → 0.45 2.38 0.50", "O 0.01 0.04 -2.55 → -0.04 0.03 -2.50", "O 0.02 0.06 2.57 → -0.01 0.08 2.43", "O -2.75 0.41 0.01 → -2.64 0.45 -0.01", "O 2.67 0.45 -2.23 → 2.67 0.45 -2.38", "O 0.56 -2.74 0.53 → 0.57 -2.77 0.56", "O -2.05 -1.95 0.53 → -1.98 -1.90 0.51", "O 3.09 -1.80 0.53 → 3.17 -1.86 0.57", "O 2.00 -1.98 -2.00 → 2.01 -2.01 -2.05", "O 2.65 0.38 2.25 → 2.70 0.37 2.37", "Hf 3.80 -1.06 -1.28 → 3.73 -1.04 -1.28", "O -0.69 2.40 -2.01 → -0.70 2.40 -2.00"]}, "run_times": ["r²SCAN relaxation of the crystal, in the DFT code (12 atoms): 36 s on 16 vCPUs (AMD EPYC).", "r²SCAN relaxation, in the DFT code, 4 runs (95 to 287 atoms): 28 to 139 s each on 16 vCPUs (AMD EPYC).", "r²SCAN elastic band, in the DFT code, 2 runs (95 to 287 atoms): 75 to 302 s each on 32 vCPUs (AMD EPYC).", "r²SCAN single point, in the DFT code, 4 runs (95 to 287 atoms): 38 to 142 s each on 16 vCPUs (AMD EPYC).", "HSE06 single point, in the DFT code, 2 runs (95 atoms): 205 to 206 s each on 16 vCPUs (AMD EPYC).", "RPA+ single point on r²SCAN's orbitals, in the DFT code, 2 runs (95 atoms): 3,317 to 3,533 s each on 60 vCPUs (Intel Xeon).", "RPA+ single point on HSE06's orbitals, in the DFT code, 2 runs (95 atoms): 2,156 to 2,376 s each on 60 vCPUs (AMD EPYC).", "CCSD(T) within RPA+ single point on HSE06's orbitals, in the DFT code, 2 runs (95 atoms): 14,381 to 17,420 s each on 60 vCPUs (Intel Xeon)."]}